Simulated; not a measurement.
{"property": "nucleation of a metal on a surface: a small cluster, flat against heaped", "metal": "Ti", "atoms": 4, "substrate": "Si(111), with one CH₃ on each top Si atom", "series": ["Ti clusters on Si(111), with one CH₃ on each top Si atom, by the number of atoms", "Clusters of 4 atoms on Si(111), with one CH₃ on each top Si atom, by the metal", "Clusters of 4 Ti atoms, by the substrate"], "slab": "The slab was cut from the bulk crystal, with 3 bilayers and an H-capped back. The lowest bilayer and its H are held. Its cell has 99 atoms. A cluster on top may be only metastable, and bindings can't be compared between metals here.", "method": "Plane-wave PAW DFT, with a dipole correction, a 2×2 k-mesh and 0.03 eV of Gaussian smearing, from which the energies are extrapolated to none. r²SCAN+rVV10 (cutoff 510 eV) chose the structures. PBEsol (510 eV) and rev-vdW-DF2 (510 eV) relaxed those again wherever they give a value, with no wider search. All are on r²SCAN+rVV10's lattice. HSE06+D3(BJ) (510 eV) gives single points on r²SCAN+rVV10's structures. In the DFT code each final energy had a search for lower electronic states with collinear spins, which doesn't try every magnetic order. There is no spin–orbit, zero-point or thermal term, and no vibrations were calculated. The free atom is in each method's lowest state, which needn't be the real atom's.", "search": "The learned potentials PET-MAD-S v1.6.0 and PET-OMat-S v1.0.0 (with D3) and a third one relaxed 562 random, grown and altered starts, some of them as deep as the lone adatom, and any that split or came within 4.3 Å of its periodic image was dropped. r²SCAN+rVV10 at 450 eV on a 1×1 k-mesh shifted off Γ began to relax 21 of their low structures, and went on with 13, of which 4 had the full settings. A potential also chose some of the relaxations' steps, but every structure here ends on DFT's own forces (at most 0.06 eV/Å, or 0.08 in the other relaxed methods). PBEsol's values for the heaped cluster of 3 are from another structure, which another search had chosen, and which is 0.06 eV lower in that method.", "definitions": "A cluster is heaped if an atom sits on top of others, or stands over 1.2 Å above one and clearly further from the slab, so an upright one counts. Any other is called flat, and can be tilted, puckered or even three-dimensional. Either may be a saddle. One under which a bond of the slab has parted counts apart, as reacted. Reactions, alloying and defects weren't searched for. But for their difference, the energies are of the lower of flat and heaped, and a positive binding is a gain.", "known_errors": "This method missed our own marks against measurements. In r²SCAN+rVV10, dimers' binding on metals had a median error of 47% (0.09 eV; always guessing the measured median gives 34%), too strong in 6 of 14, with the right sign in 10 of 11 changes over 0.1 eV. Lone atoms' binding, nearly all on metals, had a median error of 26% (0.53 eV; always guessing the measured median gives 15%), too strong in 21 of 26, with the right sign in 48 of 62 changes over 0.1 eV. Whether the flat cluster of six is the lower gave the observed wetting in 50 of 59 pairs, and wrongly said 'wets' in 9 and 'does not wet' in 0, while guessing that metals alone are wetted gets 50. No nitride, silica or passivated face was among these. A search of twice the effort from another seed, on 25 random pairs of this sort, ended over 0.1 eV lower for 8 of 129 structures and as much higher for 1 (by at most 1.2 eV, or 11% of that one's binding against free atoms). It found 6 forms that the first hadn't, and missed 3. With a denser mesh (and a metal one layer thicker) or a wider sheet, the binding per atom of 12 clusters of four against free atoms moved by at most 0.09 eV (2%). Heaped less flat moved by at most 0.11 eV (10% of its mean size), but for one case whose new search missed the lowest heap, by 2.0 eV.", "doubts": ["Some of these results are doubtful; see the notes after them."], "energies_eV": {"binding per atom, against lone adatoms": {"PBEsol": -0.38, "rev-vdW-DF2": 0.21}, "binding of the last atom, against a lone adatom": {"PBEsol": 0.78, "rev-vdW-DF2": 1.5}, "energy per atom over the bulk metal": {"PBEsol": 2.87, "rev-vdW-DF2": 2.78}, "binding per atom, against free atoms": {"PBEsol": 2.95, "rev-vdW-DF2": 2.61}, "binding against two clusters, of 2 and 2 atoms": {"PBEsol": -0.06, "rev-vdW-DF2": 1.92}}, "agreement_on_the_sign": {"binding per atom, against lone adatoms": "the methods disagree"}, "changes_of_form": ["Of the flat structures that r²SCAN+rVV10 followed, 7 became heaped. So the one that is given may be barely stable, or a saddle."], "reacted_over_the_lowest_intact_in_r²SCAN+rVV10_eV": -6.05, "structures_in_r²SCAN+rVV10": {"surface_cell_ang": [[11.53, 0.0], [-5.77, 9.99]], "flat": {"shape": "a line", "raised_atoms": 0, "distances_between_neighbours_ang": [1.88, 1.88, 3.4], "each_atom's_nearest_in_the_slab_ang": ["H 2.48, H 2.49, H 2.70, C 2.71", "H 2.91, H 3.32", "H 2.95, H 3.00, H 3.07", "H 2.28, H 2.59, C 2.66"], "heights_over_the_clean_slab's_highest_atom_but_H_ang": [2.67, 3.19, 3.05, 2.6], "largest_move_of_a_slab_atom_but_H_ang": 0.09, "bader_charge_e": 0.31, "atoms'_Hirshfeld_moments_muB": [1.0, 0.9, 0.9, 1.0], "moment_of_the_cell_muB": 4.0, "highest_filled_and_lowest_empty_level_on_the_mesh_from_the_vacuum_eV": [-3.95, -3.62], "binding_within_the_cluster_lifted_off_and_frozen_eV": 3.94, "binding_of_that_frozen_cluster_to_the_slab_eV": 1.2, "distance_to_its_periodic_image_ang": 4.5, "atoms_from_its_middle_ang": ["Ti 1.77 -3.03 -0.21", "Ti 0.82 -1.49 0.31", "Ti -0.86 1.46 0.17", "Ti -1.73 3.06 -0.28"], "nearest_slab_atoms_ang": ["H -1.27 2.67 -2.48", "H 2.40 -2.30 -2.50", "H 0.99 -3.38 -2.54", "H -2.91 3.42 -2.55", "C -1.87 3.51 -2.90", "H -1.46 4.46 -2.55", "H 2.64 -4.08 -2.53", "C 2.02 -3.25 -2.90", "H 0.72 -0.67 -2.48", "H 0.45 1.08 -2.50", "H -0.93 -0.03 -2.51", "H -3.30 1.00 -2.46"]}, "heaped": {"shape": "three-dimensional", "raised_atoms": 1, "distances_between_neighbours_ang": [2.46, 2.46, 2.47, 2.47, 2.49, 2.54], "each_atom's_nearest_in_the_slab_ang": ["H 2.15, H 2.39, C 2.53", "H 2.16, H 2.36, C 2.53", "H 2.17, H 2.38, C 2.56", "H 4.33"], "heights_over_the_clean_slab's_highest_atom_but_H_ang": [2.35, 2.35, 2.37, 4.37], "largest_move_of_a_slab_atom_but_H_ang": 0.08, "atoms'_Hirshfeld_moments_muB": [1.3, 1.3, 1.1, 1.7], "moment_of_the_cell_muB": 5.5, "work_function_eV": 2.79, "binding_within_the_cluster_lifted_off_and_frozen_eV": 7.03, "binding_of_that_frozen_cluster_to_the_slab_eV": 1.09, "distance_to_its_periodic_image_ang": 9.0, "atoms_from_its_middle_ang": ["Ti -0.01 1.44 -0.51", "Ti -1.20 -0.80 -0.51", "Ti 1.26 -0.66 -0.49", "Ti -0.05 0.03 1.51"], "nearest_slab_atoms_ang": ["H 0.60 1.39 -2.57", "H -1.50 -0.20 -2.56", "H 0.93 -1.25 -2.56", "H -1.37 -2.00 -2.54", "H 2.40 -0.21 -2.53", "H -1.03 2.18 -2.54", "C -1.97 -1.15 -2.90", "C 0.01 2.27 -2.90", "C 1.99 -1.16 -2.89", "H 0.45 3.20 -2.53", "H -3.00 -1.23 -2.53", "H 2.58 -2.00 -2.52"]}, "reacted": {"shape": "three-dimensional", "distances_between_neighbours_ang": [2.45, 2.5, 2.5, 2.5, 2.51, 2.63], "each_atom's_nearest_in_the_slab_ang": ["H 1.88, H 1.89, C 2.19", "C 2.28, C 2.29, C 2.30", "H 1.88, H 1.88, C 2.15", "H 1.89, H 1.90, C 2.20"], "heights_over_the_clean_slab's_highest_atom_but_H_ang": [1.99, -0.09, 2.03, 2.0], "slab_bonds_parted": {"C–H": 3}, "largest_move_of_a_slab_atom_but_H_ang": 0.09, "bader_charge_e": 4.18, "atoms'_Hirshfeld_moments_muB": [0.2, 0.4, 0.3, 0.5], "moment_of_the_cell_muB": 2.0, "highest_filled_and_lowest_empty_level_on_the_mesh_from_the_vacuum_eV": [-3.04, -2.99], "distance_to_its_periodic_image_ang": 9.0, "atoms_from_its_middle_ang": ["Ti -1.24 -0.72 0.50", "Ti -0.09 0.05 -1.57", "Ti 1.26 -0.74 0.55", "Ti 0.08 1.41 0.52"], "nearest_slab_atoms_ang": ["H -0.01 -1.87 1.34", "H 1.68 0.88 1.40", "H -1.46 0.88 1.48", "C 1.87 -1.12 -1.48", "C -2.09 -1.07 -1.48", "C -0.06 2.33 -1.47", "H 1.87 -2.19 -1.17", "H 2.85 -0.70 -1.17", "H 0.87 2.86 -1.17", "H -2.20 -2.12 -1.15", "H -3.01 -0.53 -1.17", "H -0.91 2.95 -1.14", "Si -0.07 0.03 -4.20", "Si -0.08 2.29 -3.37", "Si -2.04 -1.08 -3.37", "Si 1.87 -1.10 -3.39", "H -0.22 -3.36 -1.10", "H 2.93 1.60 -1.10"]}}, "states_in_HSE06+D3(BJ)": {"flat": {"moment_of_the_cell_muB": 4.0, "highest_filled_and_lowest_empty_level_on_the_mesh_from_the_vacuum_eV": [-3.97, -3.45]}, "heaped": {"moment_of_the_cell_muB": 6.0, "work_function_eV": 2.75}, "clean slab": {"band_edges_from_the_vacuum_on_a_3x3_mesh_through_Gamma_eV": [-4.23, -2.56]}}, "lone_adatom": {"binding_against_the_free_atom_eV": {"PBEsol": 3.33, "rev-vdW-DF2": 2.39}, "in_r²SCAN+rVV10": {"each_atom's_nearest_in_the_slab_ang": ["H 2.11, H 2.11, H 2.12, Si 2.47, Si 2.47, Si 2.48, C 2.55, C 2.55"], "heights_over_the_clean_slab's_highest_atom_but_H_ang": [-1.15], "largest_move_of_a_slab_atom_but_H_ang": 0.15, "bader_charge_e": 1.09, "atoms'_Hirshfeld_moments_muB": [1.6], "moment_of_the_cell_muB": 2.0, "highest_filled_and_lowest_empty_level_on_the_mesh_from_the_vacuum_eV": [-2.5, -2.43]}}, "free_atom's_unpaired_electrons": {"r²SCAN+rVV10": 4.0, "PBEsol": 4.0, "rev-vdW-DF2": 3.5, "HSE06+D3(BJ)": 2.0}, "bulk_metal_cohesive_energy_eV": {"r²SCAN+rVV10": 4.88, "PBEsol": 5.82, "rev-vdW-DF2": 5.38}, "clean_slab_in_r²SCAN+rVV10": {"band_edges_from_the_vacuum_on_a_3x3_mesh_through_Gamma_eV": [-3.96, -2.72]}, "other_runs": "Those of the lone adatom, the clean slab and the other references are in this pair's record of two atoms, and each smaller cluster's in its own.", "notes_on_the_results": {"doubts": ["The lone adatom lies 1.1 Å below the slab's highest atom but H, and so in the surface or a hollow of it.", "In r²SCAN+rVV10 the lone adatom has sunk into the surface, while 4 of the 4 atoms of the cluster that the energies use lie over 1.5 Å higher. So its bindings against lone adatoms include the cost of bringing those up, and don't say how atoms bind when they meet on top of the surface.", "The lowest cluster of 2 lies at another depth than this size's, by over 1.5 Å. So a binding that counts from such a one includes a change of place, and can be large and of either sign.", "The lone adatom is only metastable. A separate search found one that stretches or opens a bond of the surface, and is more strongly bound by 0.15 eV in r²SCAN+rVV10 (6% of its binding).", "With 4 Ti, a flat structure that was about 2.0 eV lower on the rough settings didn't keep that form as it was relaxed further. So the flat one that is left lies high, and the energies that would rest on it are left out.", "With 2, 3 and 4 Ti a reacted structure lies lower in r²SCAN+rVV10, so the intact ones that the energies use are only metastable.", "The program questioned the state or energy of the lone adatom in HSE06+D3(BJ) (gap_may_close) and the heaped cluster in HSE06+D3(BJ) (excitonic_instability, small_band_overlap)."]}, "run_times": ["relaxations with a learned potential, and not DFT, 5 runs (103 atoms): 1 to 20 s each on one shared H100.", "search for a cluster's structures on the learned potential PET-MAD-S v1.6.0 (103 atoms): 913 s on 8 vCPUs (AMD EPYC).", "search for a cluster's structures on the learned potential PET-OMat-S v1.0.0 (103 atoms): 1,238 s on 8 vCPUs (AMD EPYC).", "r²SCAN+rVV10 points of a first look at a cluster, in the DFT code, 7 runs (103 atoms): 107 to 282 s each on 8 vCPUs (AMD EPYC, AMD EPYC 9755, Intel Xeon).", "r²SCAN+rVV10 points of a first look at a cluster (first steps chosen on PET-MAD-S v1.6.0, corrected to them), in the DFT code, 6 runs (103 atoms): 165 to 1,180 s each on 8 vCPUs (AMD EPYC, Intel Xeon).", "r²SCAN+rVV10 points of a first look at a cluster (first steps chosen on PET-OMat-S v1.0.0, corrected to them), in the DFT code, 8 runs (103 atoms): 91 to 414 s each on 8 vCPUs (AMD EPYC, Intel Xeon).", "r²SCAN+rVV10 points that relax a cluster (first steps chosen on PET-OMat-S v1.0.0, corrected to them), in the DFT code, 5 runs (103 atoms): 134 to 1,460 s each on 8 vCPUs (AMD EPYC).", "r²SCAN+rVV10 points that relax a cluster, in the DFT code, 5 runs (103 atoms): 255 to 3,953 s each on 8 vCPUs (AMD EPYC, AMD EPYC 9755).", "r²SCAN+rVV10 points that relax a cluster (first steps chosen on PET-MAD-S v1.6.0, corrected to them), in the DFT code, 3 runs (103 atoms): 207 to 1,221 s each on 8 vCPUs (AMD EPYC, AMD EPYC 9755).", "r²SCAN+rVV10 points that relax a cluster, with the search for lower states (first steps chosen on PET-MAD-S v1.6.0, corrected to them), in the DFT code, 2 runs (103 atoms): 994 to 4,188 s each on 16 vCPUs (Intel Xeon).", "r²SCAN+rVV10 points that relax a cluster, with the search for lower states, in the DFT code (103 atoms): 1,816 s on 16 vCPUs (AMD EPYC).", "r²SCAN+rVV10 points that relax a cluster, with the search for lower states (first steps chosen on PET-OMat-S v1.0.0, corrected to them), in the DFT code (103 atoms): 340 s on 16 vCPUs (AMD EPYC 9R45).", "search for a cluster's structures at the lone adatom's depth, on the learned potential PET-MAD-S v1.6.0, 2 runs (103 atoms): 292 to 392 s each on 16 vCPUs (AMD EPYC).", "search for a cluster's structures at the lone adatom's depth, on the learned potential PET-OMat-S v1.0.0, 2 runs (103 atoms): 284 to 333 s each on 16 vCPUs (AMD EPYC).", "PBEsol points that relax a cluster, with the search for lower states (first steps chosen on PET-MAD-S v1.6.0, corrected to them), in the DFT code, 2 runs (103 atoms): 585 to 743 s each on 16 vCPUs (Intel Xeon, Intel Xeon 6975P-C).", "rev-vdW-DF2 points that relax a cluster, with the search for lower states (first steps chosen on PET-MAD-S v1.6.0, corrected to them), in the DFT code, 2 runs (103 atoms): 711 to 1,647 s each on 16 vCPUs (Intel Xeon, Intel Xeon 6975P-C).", "HSE06+D3(BJ) single point of a cluster on its slab, with the search for lower states, in the DFT code, 2 runs (103 atoms): 8,241 to 8,874 s each on 32 vCPUs (Intel Xeon).", "r²SCAN+rVV10 single points of a cluster lifted off its slab, with the search for lower states, in the DFT code, 2 runs (4 atoms): 390 to 2,417 s each on 8 vCPUs (AMD EPYC 9755)."]}